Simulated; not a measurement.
{"material": "I4/mcm BaTe₂(112) on P-4m2 HgCdTe₂(001) [zincblende (100)]", "family": "junctions of semiconductors and insulators", "design": {"substrate": "HgCdTe2", "film": "BaTe2", "fit": 1}, "method": "One abrupt interface between two stoichiometric slabs in vacuum, at 0 K, with the film strained to the substrate. Indices are on the axes of each space group's standard setting. Each crystal was relaxed beforehand in r²SCAN+rVV10 in VASP. The learned potential PET-MAD ranked its faces and endings, and with D3 chose the arrangement, and but for magnetic metals and some other magnets set the film's thinning and inner displacements and each slab's far face, which DFT holds as they are. r²SCAN+rVV10 in our DFT code (PAW, 480 eV, dipole correction) relaxed up to 6 Å on each side of the interface, and the same atoms of each slab alone, for up to three pairs of endings. The values are those of the pair with the highest work of separation less the cost of its two cuts, which is the potential's less what the bare slabs gain in DFT. Band edges are those of the unstrained bulk crystals in HSE06, plus any spin–orbit shift from r²SCAN in VASP, lined up by the atoms' potentials in each slab's middle, and followed to the interface along any field there.", "check_against_measurements": {"summary": "The valence offsets were compared with published measurements on 103 pairs, whatever face was measured, and the conduction offsets on 40, many of them derived from measured gaps. They were 0.91 and 0.93 eV off (root mean square). Half of the valence offsets were within 0.38 eV, but 19 missed by over 1 eV, and the worst by 3.9 eV. Sorted afterwards, those with a face that is said to be made neutral by a partly filled plane, or with a warning of a field, did no better than predicting no change, and those with a gap of over 6 eV were about 1.2 eV off. The work and the dipole are unchecked. About a fifth of the library was added after this comparison: most of its magnets, ordered alloys and semimetals, every crystal of over 24 atoms, and those with Pr, Nd or a noble gas.", "properties": {"valence offset": {"bar": "missed, with a mean error in a change of 0.92 eV, against a bar of 0.35 and 1.76 for predicting no change", "least_change_taken_as_resolved": "0.95 eV"}, "conduction offset": {"bar": "missed, with a mean error in a change of 0.70 eV, against a bar of 0.35 and 1.42 for predicting no change", "least_change_taken_as_resolved": "0.95 eV"}}}, "warnings": ["Spin–orbit coupling may close or invert HgCdTe₂'s gap, which these edges don't allow for, so they may be out by a few tenths of an eV.", "Under this face, HgCdTe₂'s ordered cell has planes with unlike shares of Hg and Cd, where a random alloy's are alike. So its bare levels and the values belong to this ordering and ending, and needn't be the alloy's.", "HgCdTe₂ is a small ordered cell, which stands for a crystal whose mixed atoms are usually disordered. Its gap and band edges may differ from a random one's by a few tenths of an eV.", "Nothing tests how far the two crystals would react in time, or whether this interface could be grown. Other faces, endings or oxygen contents can give very different values."], "caution": "Some of these results are doubtful; see the notes after them.", "substrate": {"formula": "HgCdTe2", "space_group": "P-4m2", "lattice_lengths_A": [4.609, 4.609, 6.555], "face": "(001)", "cells_in_the_ending": 2, "outer_planes_before_relaxing": "Hg, Te₂ at 1.6 Å", "on_the_relaxed_bare_face": "each element's outermost atom lies at a depth of 0.0 Å for Hg, 0.1 Å for Te and 1.8 Å for Cd", "hse06_gap_eV": 0.43, "r2scan_rvv10_gap_without_spin_orbit_coupling_eV": 0.29, "spin_orbit_coupling_included": true, "bare_ionisation_energy_eV": 5.08, "bare_electron_affinity_eV": 4.65}, "film": {"formula": "BaTe2", "space_group": "I4/mcm", "lattice_lengths_A": [7.206, 7.206, 8.941], "face": "(112)", "cells_in_the_ending": 1, "outer_planes_before_relaxing": "Te, Ba₂Te₂ at 0.9 Å, Te at 1.8 Å", "on_the_relaxed_bare_face": "each element's outermost atom lies at a depth of 0.0 Å for Te and 1.2 Å for Ba", "note": "The lattice lengths are the unstrained crystal's, and the bare levels the strained film's.", "hse06_gap_eV": 1.08, "r2scan_rvv10_gap_without_spin_orbit_coupling_eV": 0.75, "spin_orbit_coupling_included": true, "bare_ionisation_energy_eV": 3.99, "bare_electron_affinity_eV": 2.91}, "fit": "2 cells of BaTe₂(112) on 6 of HgCdTe₂(001), with [11-1] along [110], in 127.5 Å² and 180 atoms; the film is strained by −3.8% and −4.1% in the plane and +2.7% along its normal", "values": {"valence_offset_eV": 0.51, "conduction_offset_eV": 1.16, "work_of_separation_J_per_m2": 0.45, "shortest_distance_across_A": 2.86, "interface_dipole_eV": -0.58, "alignment": "a broken gap (type III), with the lower conduction edge in HgCdTe₂ and the higher valence edge in BaTe₂"}, "standard_errors": {"valence_offset_eV": 0.2, "conduction_offset_eV": 0.2, "interface_dipole_eV": 0.2}, "definitions": {"valence_offset_eV": "The film's valence edge less the substrate's.", "conduction_offset_eV": "The film's conduction edge less the substrate's.", "work_of_separation_J_per_m2": "The energy to part the interface into two relaxed slabs, with the film still strained.", "shortest_distance_across_A": "The shortest distance between an atom of the substrate and one of the film.", "interface_dipole_eV": "How far joining raises the film's levels against the substrate's, from where a common vacuum level puts them.", "standard_errors": "Rough allowances for tied endings, a field in a slab, charge in r²SCAN's bands or a semimetal's gap on the k-mesh. They aren't statistical, and leave out the method's own error."}, "search": ["the learned potential PET-MAD, with D3's dispersion, relaxed 32 placings, and has a work of separation of 0.44 J/m² for this one", "HgCdTe₂(001) is made neutral by a partly filled outer plane, and ends, before relaxing and in 2 cells of its face, in Hg, Te₂ at 1.6 Å", "BaTe₂ ends, before relaxing and in one cell of its face, in Te, Ba₂Te₂ at 0.9 Å, Te at 1.8 Å", "HgCdTe₂'s indices are on its ordered cell's axes, and its (001) is the (100) face of its parent zincblende"], "other_endings": [], "bonding": "shortest distance across 2.86 Å (Te–Hg, the film's atom first); contacts within 1.17 times their covalent radii and 0.7 Å of both atoms' shortest: Te–Hg 2.4 per nm² at 2.86–2.98 Å, Ba–Te 4.7 per nm² at 3.67–3.98 Å", "structure": {"cell_A": [[4.609, 4.609, 0.0], [-13.827, 13.827, 0.0], [0.0, 0.0, 64.0]], "symbols": "Hg Te Te Cd Cd Te Te Hg Hg Te Te Cd Cd Te Te Hg Hg Te Te Cd Cd Te Te Hg Hg Te Te Cd Cd Te Te Hg Hg Te Te Cd Cd Te Te Hg Hg Te Te Cd Cd Te Te Hg Hg Te Te Cd Cd Te Te Hg Hg Te Te Cd Cd Te Te Hg Hg Te Te Cd Cd Te Te Hg Hg Te Te Cd Cd Te Te Hg Hg Te Te Cd Cd Te Te Hg Hg Te Te Cd Cd Te Te Hg Te Ba Ba Te Te Te Te Ba Ba Te Te Te Te Ba Ba Te Te Te Te Ba Ba Te Te Te Te Ba Ba Te Te Te Te Ba Ba Te Te Te Te Ba Ba Te Te Te Te Ba Ba Te Te Te Te Ba Ba Te Te Te Te Ba Ba Te Te Te Te Ba Ba Te Te Te Te Ba Ba Te Te Te Te Ba Ba Te Te Te Te Ba Ba Te Te Te", "substrate_atoms": 96, "positions_from_the_learned_potential_A": [[0.0, 0.0, 7.73], [0.0, 6.58, 7.84], [-0.0, 2.63, 7.85], [-11.52, 16.12, 9.54], [2.3, 6.9, 9.54], [2.32, 4.6, 11.17], [-2.32, 4.6, 11.17], [0.0, 0.0, 12.82], [-0.0, 4.61, 12.82], [-0.0, 6.91, 14.46], [-0.0, 2.3, 14.46], [2.3, 2.3, 16.1], [2.3, 6.91, 16.1], [2.3, 4.61, 17.73], [-2.3, 4.61, 17.73], [0.0, 0.0, 19.37], [-0.0, 4.61, 19.37], [-0.0, 6.91, 21.02], [-0.0, 2.3, 21.02], [2.3, 2.3, 22.65], [2.3, 6.91, 22.65], [2.3, 4.61, 24.28], [-2.3, 4.61, 24.28], [0.0, 0.0, 25.93], [-0.0, 4.61, 25.93], [-0.05, 6.9, 27.55], [0.09, 2.31, 27.6], [-11.48, 16.02, 29.34], [2.31, 6.89, 29.04], [2.52, 4.68, 30.82], [-2.78, 4.56, 30.68], [-0.12, 4.62, 31.36], [-4.61, 4.61, 7.73], [-4.61, 11.19, 7.84], [-4.61, 7.24, 7.85], [-2.3, 6.91, 9.54], [-2.31, 11.51, 9.54], [-2.29, 9.21, 11.17], [-6.93, 9.21, 11.17], [-4.61, 4.61, 12.82], [-4.61, 9.22, 12.82], [-4.61, 11.52, 14.46], [-4.61, 6.91, 14.46], [-2.3, 6.91, 16.1], [-2.3, 11.52, 16.1], [-2.3, 9.22, 17.73], [-6.91, 9.22, 17.73], [-4.61, 4.61, 19.37], [-4.61, 9.22, 19.37], [-4.61, 11.52, 21.02], [-4.61, 6.91, 21.02], [-2.3, 6.91, 22.65], [-2.3, 11.52, 22.65], [-2.3, 9.22, 24.28], [-6.91, 9.22, 24.28], [-4.61, 4.61, 25.93], [-4.61, 9.22, 25.93], [-4.67, 11.5, 27.59], [-4.58, 6.93, 27.54], [-2.31, 6.95, 29.21], [-2.3, 11.45, 29.07], [-1.99, 9.26, 30.9], [-7.25, 9.1, 30.76], [-4.64, 9.22, 31.43], [-9.22, 9.22, 7.73], [-9.22, 15.8, 7.84], [-9.22, 11.85, 7.85], [-6.91, 11.51, 9.54], [-6.92, 16.12, 9.54], [-6.9, 13.82, 11.17], [-11.53, 13.82, 11.17], [-9.22, 9.22, 12.82], [-9.22, 13.83, 12.82], [-9.22, 16.13, 14.46], [-9.22, 11.52, 14.46], [-6.91, 11.52, 16.1], [-11.52, 11.52, 16.1], [-6.91, 13.83, 17.73], [-11.52, 13.83, 17.73], [-9.22, 9.22, 19.37], [-9.22, 13.83, 19.37], [-9.22, 16.13, 21.02], [-9.22, 11.52, 21.02], [-6.91, 11.52, 22.65], [-11.52, 11.52, 22.65], [-6.91, 13.83, 24.28], [-11.52, 13.83, 24.28], [-9.22, 9.22, 25.93], [-9.22, 13.83, 25.93], [-9.24, 16.12, 27.61], [-9.2, 11.55, 27.6], [-6.94, 11.62, 29.3], [-11.53, 11.58, 29.19], [-6.51, 13.97, 30.92], [-11.77, 13.72, 31.07], [-9.09, 13.74, 31.77], [-9.28, 9.66, 56.27], [0.88, 2.81, 54.94], [-9.53, 12.85, 54.98], [4.0, 4.35, 55.26], [-8.09, 16.02, 54.98], [-6.09, 13.15, 54.16], [-10.67, 15.17, 52.65], [-7.4, 15.18, 51.56], [3.0, 4.72, 51.68], [-8.88, 12.09, 51.64], [-6.98, 10.09, 51.56], [-12.12, 13.9, 50.62], [-5.25, 13.8, 49.15], [0.36, 2.19, 48.14], [-9.97, 12.53, 48.17], [3.43, 3.72, 48.18], [-8.44, 15.62, 48.14], [-6.66, 12.45, 47.17], [-11.31, 14.66, 45.7], [-8.01, 14.57, 44.69], [2.41, 4.17, 44.72], [-9.54, 11.49, 44.72], [-7.58, 9.56, 44.69], [-12.72, 13.3, 43.72], [-5.85, 13.2, 42.24], [-0.24, 1.59, 41.24], [-10.57, 11.93, 41.27], [2.83, 3.12, 41.27], [-9.04, 15.02, 41.24], [-7.26, 11.85, 40.27], [-11.91, 14.06, 38.79], [-8.55, 14.05, 37.9], [1.92, 3.6, 37.87], [-10.07, 10.96, 37.74], [-8.12, 9.0, 37.75], [-8.6, 17.3, 36.74], [-6.47, 12.76, 35.43], [-0.79, 0.81, 34.12], [-11.1, 11.43, 34.2], [2.1, 2.48, 34.49], [-9.59, 14.55, 34.6], [-7.76, 11.27, 33.48], [-2.36, 2.75, 56.27], [-6.03, 9.72, 54.94], [-2.62, 5.94, 54.98], [-2.92, 11.26, 55.26], [-1.17, 9.11, 54.98], [0.83, 6.23, 54.16], [-3.76, 8.25, 52.65], [-0.49, 8.27, 51.56], [-3.91, 11.63, 51.68], [-1.97, 5.18, 51.64], [-0.07, 3.17, 51.56], [-5.21, 6.98, 50.62], [1.66, 6.89, 49.15], [-6.55, 9.11, 48.14], [-3.05, 5.62, 48.17], [-3.48, 10.64, 48.18], [-1.52, 8.71, 48.14], [0.26, 5.53, 47.17], [-4.4, 7.74, 45.7], [-1.09, 7.65, 44.69], [-4.51, 11.08, 44.72], [-2.63, 4.57, 44.72], [-0.67, 2.65, 44.69], [-5.81, 6.38, 43.72], [1.06, 6.29, 42.24], [-7.15, 8.51, 41.24], [-3.65, 5.02, 41.27], [-4.08, 10.04, 41.27], [-2.12, 8.11, 41.24], [-0.34, 4.93, 40.27], [-5.0, 7.14, 38.79], [-1.63, 7.16, 37.85], [-5.06, 10.53, 37.84], [-3.12, 4.07, 37.82], [-1.17, 2.1, 37.79], [-1.75, 10.44, 36.73], [0.7, 5.89, 35.61], [-7.8, 7.96, 34.27], [0.14, 8.97, 34.0], [-4.66, 9.38, 34.46], [-2.83, 7.27, 34.5], [-0.97, 4.3, 34.08]], "relaxed_positions_A": [[0.0, 0.0, 7.73], [0.0, 6.58, 7.84], [-0.0, 2.63, 7.85], [-11.52, 16.12, 9.54], [2.3, 6.9, 9.54], [2.32, 4.6, 11.17], [-2.32, 4.6, 11.17], [0.0, 0.0, 12.82], [0.0, 4.61, 12.82], [0.0, 6.91, 14.46], [0.0, 2.3, 14.46], [2.3, 2.3, 16.1], [2.3, 6.91, 16.1], [2.3, 4.61, 17.73], [-2.3, 4.61, 17.73], [0.0, 0.0, 19.37], [0.0, 4.61, 19.37], [0.0, 6.91, 21.02], [0.0, 2.3, 21.02], [2.3, 2.3, 22.65], [2.3, 6.91, 22.65], [2.3, 4.61, 24.28], [-2.3, 4.61, 24.28], [0.0, 0.0, 25.93], [0.0, 4.61, 25.93], [-0.05, 6.89, 27.53], [0.1, 2.31, 27.58], [-11.48, 16.04, 29.36], [2.31, 6.88, 29.04], [2.52, 4.68, 30.83], [-2.77, 4.56, 30.66], [-0.12, 4.61, 31.36], [-4.61, 4.61, 7.73], [-4.61, 11.19, 7.84], [-4.61, 7.24, 7.85], [-2.3, 6.91, 9.54], [-2.31, 11.51, 9.54], [-2.29, 9.21, 11.17], [-6.93, 9.21, 11.17], [-4.61, 4.61, 12.82], [-4.61, 9.22, 12.82], [-4.61, 11.52, 14.46], [-4.61, 6.91, 14.46], [-2.3, 6.91, 16.1], [-2.3, 11.52, 16.1], [-2.3, 9.22, 17.73], [-6.91, 9.22, 17.73], [-4.61, 4.61, 19.37], [-4.61, 9.22, 19.37], [-4.61, 11.52, 21.02], [-4.61, 6.91, 21.02], [-2.3, 6.91, 22.65], [-2.3, 11.52, 22.65], [-2.3, 9.22, 24.28], [-6.91, 9.22, 24.28], [-4.61, 4.61, 25.93], [-4.61, 9.22, 25.93], [-4.68, 11.5, 27.56], [-4.58, 6.93, 27.53], [-2.31, 6.97, 29.23], [-2.31, 11.44, 29.06], [-2.01, 9.27, 30.89], [-7.25, 9.1, 30.72], [-4.66, 9.23, 31.48], [-9.22, 9.22, 7.73], [-9.22, 15.8, 7.84], [-9.22, 11.85, 7.85], [-6.91, 11.51, 9.54], [-6.92, 16.12, 9.54], [-6.9, 13.82, 11.17], [-11.53, 13.82, 11.17], [-9.22, 9.22, 12.82], [-9.22, 13.83, 12.82], [-9.22, 16.13, 14.46], [-9.22, 11.52, 14.46], [-6.91, 11.52, 16.1], [-11.52, 11.52, 16.1], [-6.91, 13.83, 17.73], [-11.52, 13.83, 17.73], [-9.22, 9.22, 19.37], [-9.22, 13.83, 19.37], [-9.22, 16.13, 21.02], [-9.22, 11.52, 21.02], [-6.91, 11.52, 22.65], [-11.52, 11.52, 22.65], [-6.91, 13.83, 24.28], [-11.52, 13.83, 24.28], [-9.22, 9.22, 25.93], [-9.22, 13.83, 25.93], [-9.24, 16.12, 27.6], [-9.19, 11.55, 27.58], [-6.94, 11.61, 29.3], [-11.52, 11.57, 29.19], [-6.54, 13.96, 30.91], [-11.77, 13.72, 31.04], [-9.11, 13.75, 31.8], [-9.26, 9.68, 56.27], [0.9, 2.82, 54.94], [-9.52, 12.87, 54.97], [4.01, 4.37, 55.26], [-8.07, 16.04, 54.98], [-6.07, 13.17, 54.15], [-10.66, 15.18, 52.64], [-7.38, 15.2, 51.56], [3.02, 4.74, 51.67], [-8.87, 12.11, 51.63], [-6.96, 10.1, 51.56], [-12.1, 13.92, 50.61], [-5.24, 13.82, 49.14], [0.37, 2.21, 48.14], [-9.95, 12.55, 48.17], [3.44, 3.74, 48.17], [-8.42, 15.64, 48.14], [-6.64, 12.46, 47.16], [-11.3, 14.67, 45.69], [-7.99, 14.59, 44.69], [2.42, 4.19, 44.72], [-9.53, 11.51, 44.72], [-7.57, 9.58, 44.69], [-12.7, 13.32, 43.71], [-5.84, 13.22, 42.24], [-0.23, 1.61, 41.24], [-10.55, 11.95, 41.27], [2.84, 3.14, 41.27], [-9.02, 15.04, 41.23], [-7.24, 11.86, 40.26], [-11.9, 14.07, 38.79], [-8.54, 14.06, 37.9], [1.92, 3.6, 37.85], [-10.05, 10.97, 37.74], [-8.11, 8.99, 37.73], [-8.58, 17.3, 36.74], [-6.49, 12.75, 35.42], [-0.78, 0.81, 34.18], [-11.07, 11.44, 34.22], [2.09, 2.48, 34.44], [-9.59, 14.58, 34.61], [-7.73, 11.25, 33.44], [-2.35, 2.77, 56.27], [-6.02, 9.74, 54.94], [-2.61, 5.96, 54.97], [-2.9, 11.28, 55.26], [-1.16, 9.13, 54.98], [0.84, 6.25, 54.15], [-3.74, 8.27, 52.64], [-0.47, 8.29, 51.56], [-3.9, 11.65, 51.67], [-1.95, 5.2, 51.63], [-0.05, 3.19, 51.56], [-5.19, 7.0, 50.61], [1.68, 6.91, 49.14], [-6.54, 9.13, 48.14], [-3.04, 5.64, 48.17], [-3.47, 10.65, 48.17], [-1.51, 8.73, 48.14], [0.27, 5.55, 47.16], [-4.39, 7.76, 45.69], [-1.08, 7.67, 44.69], [-4.49, 11.1, 44.72], [-2.62, 4.59, 44.72], [-0.66, 2.67, 44.69], [-5.79, 6.4, 43.71], [1.08, 6.31, 42.24], [-7.14, 8.53, 41.24], [-3.64, 5.04, 41.27], [-4.07, 10.05, 41.27], [-2.11, 8.13, 41.23], [-0.33, 4.95, 40.26], [-4.99, 7.16, 38.79], [-1.63, 7.16, 37.84], [-5.05, 10.54, 37.85], [-3.12, 4.06, 37.81], [-1.15, 2.09, 37.79], [-1.75, 10.46, 36.73], [0.68, 5.9, 35.59], [-7.81, 7.95, 34.27], [0.15, 8.98, 34.04], [-4.67, 9.38, 34.46], [-2.84, 7.29, 34.46], [-0.96, 4.29, 34.08]], "largest_force_eV_per_A": 0.037}, "notes_on_the_results": {"warnings": ["HgCdTe₂'s bare levels, and so the dipole, are those of its partly filled plane, and may be far from a real surface's. So may the line-up, where the crystals hardly bond.", "In r²SCAN's narrower gaps the two crystals' bands overlap, so charge that passes between them may make the offsets too small.", "Alone, the slab of HgCdTe₂ has rearranged, moving an atom of Hg by 1.5 Å, much as in the joined cell. Its bare levels are that slab's, and the work is measured against it."]}, "run_times": ["structure search with the learned potential PET-MAD and D3 (180 atoms): 304 s on 16 vCPUs (AMD EPYC).", "r²SCAN+rVV10 potentials and edges of a bulk crystal in our DFT code, 2 runs (4 to 6 atoms): 4 to 13 s each on 16 vCPUs (AMD EPYC, Intel Xeon).", "HSE06 band edges of a bulk crystal in our DFT code, 2 runs (4 to 6 atoms): 8 to 25 s each on 16 vCPUs (AMD EPYC).", "r²SCAN+rVV10 relaxation of a slab in our DFT code (180 atoms): 536 s on 60 vCPUs (Intel Xeon).", "r²SCAN+rVV10 single point of a slab in our DFT code (180 atoms): 297 s on 60 vCPUs (AMD EPYC).", "r²SCAN+rVV10 relaxation of a slab in our DFT code, 2 runs (84 to 96 atoms): 154 to 319 s each on 16 vCPUs (AMD EPYC, Intel Xeon).", "r²SCAN+rVV10 single point of a slab in our DFT code, 2 runs (84 to 96 atoms): 146 to 148 s each on 16 vCPUs (AMD EPYC, Intel Xeon)."]}